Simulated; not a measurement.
{"formula": "Cm2Ta2O7Cl2", "space_group": "C2/m", "property": "effective masses", "method": {"name": "r²SCAN without spin–orbit coupling or phonons, as the bare bands' conductivity masses, averaged over each edge's carriers at 300 K", "program": "The DFT code and BoltzTraP2 26.3.1"}, "notes": ["A carrier's mass is the harmonic mean over directions.", "The distance to the next band is the least at one k-point, among the states within 0.1 eV of the edge.", "The masses are averaged over magnetic domains.", "The moments are held in their order, which a real crystal may have lost at 300 K. Another order, even of nearly the same energy, can halve or double a heavy mass.", "In reality an actinide's 5f bands are much changed by spin–orbit coupling and by correlation, which are left out, so the figures for any edge that is made of them are only a rough guide.", "The remaining notes are on the crystal's structure and ground state.", "Nearly all the compounds of Cm from which the hull is built are copies of like elements' compounds, so a missing competing phase is likelier than usual.", "In a wide-gap oxide of Ti, V, Nb, Ta, Mo or W, the gap in r²SCAN is typically 0 to 15% below the measured edge of absorption, by our tests.", "With spin–orbit coupling a gap in r²SCAN is usually too narrow, so it needn't be nearer the real one than the gap without.", "r²SCAN can choose the wrong magnetic order, or give one to a crystal that really has none."], "caution": "Some of these results are doubtful; see the notes after them.", "values": {"electron_mass_mₑ": 3.0, "electron_masses_by_direction_mₑ": {"along b": 1.2, "along c": 6.9, "normal to the bc plane": 47}, "electron_density_of_states_mass_mₑ": 5.1, "effective_density_of_conduction_states_at_300_K_per_cm3": 2.9e+20, "distance_to_the_next_conduction_band_of_its_spin_eV": 0.31, "hole_mass_mₑ": 14, "hole_masses_by_direction_mₑ": {"at 6° from a": 8.3, "along b": 21, "at 6° from the normal to the ab plane": 25}, "hole_density_of_states_mass_mₑ": 14, "effective_density_of_valence_states_at_300_K_per_cm3": 1.3e+21, "distance_to_the_next_valence_band_of_its_spin_eV": 0.01}, "structure": {"cell": {"a": 15.392, "b": 3.913, "c": 6.881, "beta": 113.73}, "sites": [["Cm", "4i", 0.3068, 0, 0.3351], ["Ta", "4i", 0.0346, 0, 0.2991], ["O", "2a", 0, 0, 0], ["O", "4i", 0.0811, 0, 0.6539], ["O", "4i", 0.1755, 0, 0.4321], ["O", "4i", 0.4537, 0, 0.6616], ["Cl", "4i", 0.3214, 0, 0.9337]], "relaxed_in": "r²SCAN", "starting_structure": "a guess, made by putting other elements into another crystal's structure, with its cell estimated from like compounds, by learned potentials and a fit to DFT's volumes"}, "ground_state": {"method": "r²SCAN", "program": "dft", "energy_above_hull_meV_per_atom": 0, "magnetic_order": "antiferromagnetic"}, "notes_on_the_results": {"notes": ["The magnetic cell is twice as large as the crystal's primitive cell. That folds the bands, so the next band can be the same one, brought from another wavevector."], "on_the_method": {"known_error": "We have no test on magnets or on bands as narrow as its holes', whose masses depend strongly on the functional, and whose real carriers often hop as small polarons."}}, "run_times": {"this_property": ["r²SCAN single point with band energies, 5 runs (26 atoms, 120 k-points, spin-polarised): from 2.9 min (bands at 320 k-points) to 4.2 min (bands at 304 k-points) on 16 vCPUs (Intel Xeon), summing to 17 min.", "BoltzTraP2, band interpolation and Boltzmann transport (26 atoms, 22 bands, 608 irreducible k-points): 13 s on 4 vCPUs (Intel Xeon).", "Together these used 4.7 vCPU-hours."]}}